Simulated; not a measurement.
{"series": "Single impacts of an atom at 5 eV on a rearranged form of amorphous Si₃N₄ with NH₂ and NH, along the normal, aimed at point 1 of an evenly scattered sequence", "what_changes": "the projectile", "about": "These values are gathered from the members' own records, and the series may have further members that aren't given here. A pair of members is compared in the methods that have both. The methods disagree on it if two put it in opposite orders, each by more than any stated margin, and it's otherwise too close to tell if one is within that margin. Signs are counted likewise. A percentage is null where the mean size is within the margin. Agreement between methods doesn't show that they're right.", "quantities": [{"quantity": "the share of its energy that the projectile takes away, in %", "methods_and_checks": ["Each value is from one trajectory of a neutral atom into a slab at rest, by Born–Oppenheimer dynamics in VASP in the functional that is named. It hasn't been checked against measurements. The periodic cells are small, which can change what leaves and the damage. Such cells were tested against much larger ones with Ar, on a learned potential. Where either cell lost an atom off its top, both lost as many in about 70%. The counts of broken bonds differed by 28% of their mean. Bonds are judged by distance."], "members": [{"member": "H", "note": "In r²SCAN: The H is reflected, and keeps 4.01 eV (80.1% of its energy). Nothing else leaves within 118 fs. No bond is left broken or new. Its own record lists a doubt.", "r²SCAN": 80.1}, {"member": "O", "note": "In r²SCAN: The O stays, and once relaxed lies 4.0 Å beneath the host's top, bonded to 1 Si and 1 N (1.45 to 1.64 Å). Nothing leaves within 274 fs. Once relaxed, atoms of the slab that have moved by over 1 Å: none. The furthest move is 0.61 Å. Bonds between its remaining atoms that are broken: 1 Si–N. New ones: none. Its own record lists a doubt.", "r²SCAN": 0.0}, {"member": "Cl", "note": "In r²SCAN: The Cl is reflected, but lacks 0.43 eV along the normal to get away, and so would fall back and probably bond, which wasn't followed. Nothing else leaves within 375 fs. No bond is left broken or new. Its own record lists a doubt.", "r²SCAN": 0.0}]}, {"quantity": "the projectile's greatest depth beneath the host's highest atom, in Å", "methods_and_checks": ["Each value is from one trajectory of a neutral atom into a slab at rest, by Born–Oppenheimer dynamics in VASP in the functional that is named. It hasn't been checked against measurements."], "members": [{"member": "H", "note": "Its own record lists a doubt.", "r²SCAN": 4.23}, {"member": "O", "note": "Its own record lists a doubt.", "r²SCAN": 4.41}, {"member": "Cl", "note": "Its own record lists a doubt.", "r²SCAN": 3.35}]}, {"quantity": "the greatest kinetic energy of any of the slab's atoms, in eV", "methods_and_checks": ["Each value is from one trajectory of a neutral atom into a slab at rest, by Born–Oppenheimer dynamics in VASP in the functional that is named. It hasn't been checked against measurements."], "members": [{"member": "H", "note": "Its own record lists a doubt.", "r²SCAN": 0.25}, {"member": "O", "note": "Its own record lists a doubt.", "r²SCAN": 1.49}, {"member": "Cl", "note": "Its own record lists a doubt.", "r²SCAN": 0.32}]}, {"quantity": "the potential energy at the step with the greatest force on the projectile, in eV", "methods_and_checks": ["Single points in VASP on structures from one r²SCAN trajectory for each member, counted from the slab at rest and the projectile far away. All the methods share those structures, and what an impact leaves is partly chance, so their agreement doesn't make a jump between members a trend. No such energy has been checked against a measurement."], "members": [{"member": "H", "note": "Its own record lists a doubt.", "r²SCAN": 3.72, "r²SCAN+rVV10": 3.68, "PBEsol": 3.55, "RPBE": 3.93}, {"member": "O", "note": "Its own record lists a doubt.", "r²SCAN": 0.88, "r²SCAN+rVV10": 0.76, "PBEsol": 0.02, "RPBE": 1.31}, {"member": "Cl", "note": "Its own record lists a doubt.", "r²SCAN": 2.47, "r²SCAN+rVV10": 2.23, "PBEsol": 1.79, "RPBE": 3.0}], "agreement": {"margin": 0.2, "all methods": {"on_each_member's_sign": {"agree": 2, "disagree": 0, "too_close_to_tell": 1}, "on_each_pair's_order": {"agree": 3, "disagree": 0}}, "r²SCAN+rVV10 against r²SCAN": {"on_each_member's_sign": {"agree": 3, "disagree": 0}, "on_each_pair's_order": {"agree": 3, "disagree": 0}, "mean_difference": -0.133, "mean_absolute_difference_as_percent_of_the_mean_size": 5.7, "mean_absolute_difference_in_changes_between_members_as_percent_of_their_mean_size": 7.0}, "PBEsol against r²SCAN": {"on_each_member's_sign": {"agree": 2, "disagree": 0, "too_close_to_tell": 1}, "on_each_pair's_order": {"agree": 3, "disagree": 0}, "mean_difference": -0.57, "mean_absolute_difference_as_percent_of_the_mean_size": 24.2, "mean_absolute_difference_in_changes_between_members_as_percent_of_their_mean_size": 24.3}, "RPBE against r²SCAN": {"on_each_member's_sign": {"agree": 3, "disagree": 0}, "on_each_pair's_order": {"agree": 3, "disagree": 0}, "mean_difference": 0.39, "mean_absolute_difference_as_percent_of_the_mean_size": 16.5, "mean_absolute_difference_in_changes_between_members_as_percent_of_their_mean_size": 11.3}}}]}